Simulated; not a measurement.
{"formula": "Ni2AsSe2", "space_group": "P6_3/mmc", "property": "orbital make-up of the electronic states", "method": {"name": "r²SCAN+rVV10, with Löwdin's projections of the states", "program": "our DFT code", "known_error": "In our tests on 61 crystals, our DFT code and VASP agreed within 0.05 eV on a centre and 1 point on a share nine times in ten, but another choice of orbitals often changes a share by 10 to 60% of itself, and typically moves a centre by 0.1 eV, or by 0.3 for an early metal's d and 0.7 for a metal's p."}, "notes": ["Our DFT code projects the states on free atoms' orbitals, made orthogonal by Löwdin's method, and our own script averages over energy, so counts and shares are approximate.", "A shell's centre is the mean energy of the middle 80% of its filled states, over all its element's atoms, and its marks are the means around their 10% and 90% points. Its count includes its share of the bonds, so a formally empty shell has one too.", "Energies are from the Fermi level, and states are counted down to −12 eV, or −17 for As 4s, As 4p and Se 4p. A shell may have gaps between its marks, so its centre is a mean and needn't be a level. Weight in a distant band can pull a mark far out, and the centre too.", "Densities of states are of both spins, and are converged to about 5%, except beside narrow peaks and in dips. Those at the Fermi level are averaged over about 0.1 eV, so beside a steep edge they take in its tail.", "The rest of the states lies in shells that aren't named, such as most elements' outer s, or in no orbital, as between the atoms. Most metals' empty p shells aren't projected on, so their neighbours' counts and shares take in part of that weight.", "These states are calculated without spin–orbit coupling, which would split Se 4p."], "values": {"filled_shells": {"Ni 3d": {"electrons_per_atom": 8.7, "centre_eV": -2.5, "lower_mark_eV": -4.4, "upper_mark_eV": -1.1}, "As 4s": {"electrons_per_atom": 1.7, "centre_eV": -11.75, "lower_mark_eV": -13.4, "upper_mark_eV": -6.8}, "As 4p": {"electrons_per_atom": 3.5, "centre_eV": -4.53, "lower_mark_eV": -7.2, "upper_mark_eV": -1.3}, "Se 4p": {"electrons_per_atom": 4.4, "centre_eV": -3.56, "lower_mark_eV": -6.1, "upper_mark_eV": -0.8}}, "states_at_the_fermi_level_per_eV_per_atom": 0.43, "mean_states_per_eV_per_atom_in_ranges_from_the_fermi_level": {"−1.5 to 0 eV": 0.7, "−0.3 to 0 eV": 0.52, "0 to 0.3 eV": 0.42, "0 to 1.5 eV": 0.39}, "shares_at_the_fermi_level_percent": {"Se 4p": 45, "Ni 3d": 43, "As 4p": 7, "As 4s": 2, "the rest": 4}, "states_at_the_fermi_level_per_eV_per_atom_of_its_element": {"Ni 3d": 0.46, "As 4s": 0.034, "As 4p": 0.15, "Se 4p": 0.48}}, "structure": {"cell": {"a": 3.594, "c": 14.903}, "sites": [["Ni", "4e", 0, 0, 0.1655], ["As", "2c", "1/3", "2/3", 0.25], ["Se", "4f", "1/3", "2/3", 0.5896]], "relaxed_in": "r²SCAN+rVV10", "starting_structure": "a guess, made by putting other elements into a structure that a learned potential had relaxed, and scaling its cell"}, "ground_state": {"method": "r²SCAN+rVV10", "program": "our DFT code", "energy_above_hull_meV_per_atom": 11, "magnetic_order": "none"}, "notes_on_the_results": {"notes": ["Within 1.5 eV of the Fermi level the density of states, per eV and atom and averaged over about 0.1 eV, is highest (1.22) at −1.30 eV. It stays above half of that from −2.38 to −0.98 eV, which reaches beyond those 1.5 eV. Within 1.5 eV of the Fermi level it is lowest (0.13) at +1.45 eV."]}, "run_times": {"this_property": ["Our DFT code, r²SCAN+rVV10 single point with density of states (10 atoms, 363 k-points, 2,205-point k-mesh for the density of states): 18 s on 16 vCPUs (AMD EPYC)."]}}